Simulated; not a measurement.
{"material": "R-3c Al₂O₃(01-12) on R-3 ZnPdF₆(01-12)", "family": "junctions of semiconductors and insulators", "design": {"substrate": "ZnPdF6", "film": "Al2O3", "fit": 1}, "method": "One abrupt interface between two stoichiometric slabs in vacuum, at 0 K, with the film strained to the substrate. Indices are on the axes of each space group's standard setting. Each crystal was relaxed beforehand in r²SCAN+rVV10 in VASP. The learned potential PET-MAD ranked its faces and endings, and with D3 chose the arrangement, and but for magnetic metals and some other magnets set the film's thinning and inner displacements and each slab's far face, which DFT holds as they are. r²SCAN+rVV10 in our DFT code (PAW, 480 eV, dipole correction) relaxed up to 6 Å on each side of the interface, and the same atoms of each slab alone, for up to three pairs of endings. The values are those of the pair with the highest work of separation less the cost of its two cuts, which is the potential's less what the bare slabs gain in DFT. Band edges are those of the unstrained bulk crystals in HSE06, plus any spin–orbit shift from r²SCAN in VASP, lined up by the atoms' potentials in each slab's middle, and followed to the interface along any field there.", "check_against_measurements": {"summary": "The valence offsets were compared with published measurements on 103 pairs, whatever face was measured, and the conduction offsets on 40, many of them derived from measured gaps. They were 0.91 and 0.93 eV off (root mean square). Half of the valence offsets were within 0.38 eV, but 19 missed by over 1 eV, and the worst by 3.9 eV. Sorted afterwards, those with a face that is said to be made neutral by a partly filled plane, or with a warning of a field, did no better than predicting no change, and those with a gap of over 6 eV were about 1.2 eV off. The work and the dipole are unchecked. About a fifth of the library was added after this comparison: most of its magnets, ordered alloys and semimetals, every crystal of over 24 atoms, and those with Pr, Nd or a noble gas.", "properties": {"valence offset": {"bar": "missed, with a mean error in a change of 0.92 eV, against a bar of 0.35 and 1.76 for predicting no change", "least_change_taken_as_resolved": "0.95 eV"}, "conduction offset": {"bar": "missed, with a mean error in a change of 0.70 eV, against a bar of 0.35 and 1.42 for predicting no change", "least_change_taken_as_resolved": "0.95 eV"}}}, "known_limit": "Our DFT code often warns that a k-mesh, which is shifted off Γ, lacks the crystal's symmetry. For 107 bulk crystals with that warning, the HSE06 gaps were within 0.1 eV of VASP's. Its effect on the slabs is untested.", "warnings": ["Nothing tests how far the two crystals would react in time, or whether this interface could be grown. Other faces, endings or oxygen contents can give very different values."], "caution": "Some of these results are doubtful; see the notes after them.", "substrate": {"formula": "ZnPdF6", "space_group": "R-3", "lattice_lengths_A": [4.864, 4.864, 13.649], "face": "(01-12)", "cells_in_the_ending": 1, "outer_planes_before_relaxing": "F, F₂ at 1.2 Å, ZnPd at 1.7 Å, F₂ at 2.3 Å (the cut goes through a plane of F₂, and leaves it partly filled, with F)", "on_the_relaxed_bare_face": "each element's outermost atom lies at a depth of 0.0 Å for F, 1.7 Å for Pd and 1.9 Å for Zn", "hse06_gap_eV": 3.9, "r2scan_rvv10_gap_without_spin_orbit_coupling_eV": 2.19, "spin_orbit_coupling_included": true, "bare_ionisation_energy_eV": 11.02, "bare_electron_affinity_eV": 7.12}, "film": {"formula": "Al2O3", "space_group": "R-3c", "lattice_lengths_A": [4.749, 4.749, 12.952], "face": "(01-12)", "cells_in_the_ending": 1, "outer_planes_before_relaxing": "O₂, Al₂ at 0.4 Å, O₂ at 1.1 Å, Al₂ at 1.8 Å", "on_the_relaxed_bare_face": "each element's outermost atom lies at a depth of 0.0 Å for O and 0.4 Å for Al", "note": "The lattice lengths are the unstrained crystal's, and the bare levels the strained film's.", "hse06_gap_eV": 8.2, "r2scan_rvv10_gap_without_spin_orbit_coupling_eV": 7.18, "spin_orbit_coupling_included": false, "bare_ionisation_energy_eV": 8.32, "bare_electron_affinity_eV": 0.12}, "fit": "1 cell of Al₂O₃(01-12) on 1 of ZnPdF₆(01-12), with [2-1-10] along [2-1-10], in 26.0 Å² and 98 atoms; the film is strained by +4.5% and +2.4% in the plane and −2.2% along its normal", "values": {"valence_offset_eV": 0.84, "conduction_offset_eV": 5.13, "work_of_separation_J_per_m2": 1.26, "shortest_distance_across_A": 1.78, "interface_dipole_eV": -1.86, "alignment": "staggered (type II), with the lower conduction edge in ZnPdF₆ and the higher valence edge in Al₂O₃"}, "standard_errors": {}, "definitions": {"valence_offset_eV": "The film's valence edge less the substrate's.", "conduction_offset_eV": "The film's conduction edge less the substrate's.", "work_of_separation_J_per_m2": "The energy to part the interface into two relaxed slabs, with the film still strained.", "shortest_distance_across_A": "The shortest distance between an atom of the substrate and one of the film.", "interface_dipole_eV": "How far joining raises the film's levels against the substrate's, from where a common vacuum level puts them."}, "search": ["the learned potential PET-MAD, with D3's dispersion, relaxed 32 placings, and has a work of separation of 1.48 J/m² for this one", "ZnPdF₆ ends, before relaxing and in one cell of its face, in F, F₂ at 1.2 Å, ZnPd at 1.7 Å, F₂ at 2.3 Å (the cut goes through a plane of F₂, and leaves it partly filled, with F)", "Al₂O₃ ends, before relaxing and in one cell of its face, in O₂, Al₂ at 0.4 Å, O₂ at 1.1 Å, Al₂ at 1.8 Å"], "other_endings": [], "bonding": "shortest distance across 1.78 Å (Al–F, the film's atom first); contacts within 1.17 times their covalent radii and 0.7 Å of both atoms' shortest: Al–F 7.7 per nm² at 1.78–2.00 Å, O–Zn 3.8 per nm² at 1.99 Å", "structure": {"cell_A": [[4.864, 0.0, 0.0], [0.0, 5.347, 0.0], [0.0, 0.0, 51.2]], "symbols": "F F F Zn Pd F F F F F F Zn Pd F F F F F F Zn Pd F F F F F F Zn Pd F F F F F F Zn Pd F F F F F F Zn Pd F F F O O Al Al O O Al Al O O O O Al Al O O Al Al O O O O Al Al O O Al Al O O O O Al Al O O Al Al O O O O Al Al O O Al Al O O", "substrate_atoms": 48, "positions_from_the_learned_potential_A": [[0.7, 2.52, 6.68], [3.31, 3.33, 7.83], [3.98, 0.67, 7.82], [2.5, 4.96, 8.58], [4.85, 2.31, 8.38], [0.83, 3.96, 8.92], [1.53, 1.28, 8.91], [4.11, 2.07, 10.2], [3.25, 4.76, 10.37], [0.89, 0.15, 11.48], [1.63, 2.87, 11.51], [4.85, 1.85, 12.05], [2.44, 4.52, 12.09], [3.23, 0.83, 12.64], [4.0, 3.56, 12.65], [1.66, 4.28, 13.83], [0.77, 1.62, 13.92], [3.3, 2.34, 15.09], [4.07, 5.07, 15.11], [2.43, 4.05, 15.66], [0.0, 1.38, 15.66], [0.8, 3.04, 16.22], [1.56, 0.42, 16.24], [4.1, 1.15, 17.41], [3.2, 3.83, 17.5], [0.87, 4.55, 18.68], [1.64, 1.94, 18.69], [0.0, 0.92, 19.25], [2.43, 3.59, 19.25], [3.23, 5.25, 19.81], [4.0, 2.63, 19.82], [1.66, 3.36, 21.0], [0.77, 0.7, 21.09], [3.3, 1.42, 22.26], [4.07, 4.15, 22.28], [2.44, 3.13, 22.78], [0.01, 0.45, 22.84], [0.8, 2.13, 23.37], [1.57, 4.82, 23.38], [4.2, 0.16, 24.62], [3.12, 3.17, 24.73], [0.7, 3.55, 25.99], [1.65, 0.92, 25.49], [0.09, 5.25, 26.71], [2.3, 2.51, 26.29], [2.87, 4.17, 27.36], [3.9, 1.53, 26.66], [1.42, 1.59, 27.75], [4.06, 2.23, 44.52], [0.01, 4.91, 44.52], [0.66, 3.19, 44.12], [3.4, 0.52, 44.12], [2.28, 4.3, 43.67], [1.79, 1.63, 43.67], [3.22, 2.83, 42.91], [0.85, 0.16, 42.91], [0.05, 3.54, 42.43], [4.02, 0.87, 42.43], [1.57, 0.05, 41.2], [2.49, 2.72, 41.2], [3.26, 0.81, 40.8], [0.81, 3.48, 40.79], [4.74, 1.99, 40.13], [4.19, 4.66, 40.13], [0.82, 0.5, 39.46], [3.25, 3.17, 39.46], [2.51, 1.27, 39.09], [1.56, 3.94, 39.09], [3.99, 3.08, 37.77], [0.07, 0.41, 37.77], [0.82, 3.85, 37.4], [3.25, 1.18, 37.4], [2.3, 5.03, 36.73], [1.76, 2.36, 36.73], [3.25, 3.54, 36.06], [0.82, 0.87, 36.06], [0.07, 4.31, 35.7], [3.99, 1.64, 35.69], [1.56, 0.78, 34.37], [2.51, 3.45, 34.37], [3.25, 1.54, 34.01], [0.82, 4.22, 34.01], [4.73, 2.72, 33.37], [4.19, 0.05, 33.39], [0.81, 1.23, 32.66], [3.25, 3.92, 32.64], [2.5, 1.99, 32.29], [1.56, 4.68, 32.31], [4.01, 3.91, 31.02], [0.04, 1.11, 31.03], [0.83, 4.58, 30.58], [3.19, 1.84, 30.58], [2.24, 0.37, 29.9], [1.74, 3.09, 29.91], [3.32, 4.16, 29.26], [0.68, 1.59, 29.35], [4.84, 5.13, 28.8], [4.01, 2.45, 29.07]], "relaxed_positions_A": [[0.7, 2.52, 6.68], [3.31, 3.33, 7.83], [3.98, 0.67, 7.82], [2.5, 4.96, 8.58], [4.85, 2.31, 8.38], [0.83, 3.96, 8.92], [1.53, 1.28, 8.91], [4.11, 2.07, 10.2], [3.25, 4.76, 10.37], [0.89, 0.15, 11.48], [1.63, 2.87, 11.51], [4.85, 1.85, 12.05], [2.44, 4.52, 12.09], [3.23, 0.83, 12.64], [4.0, 3.56, 12.65], [1.66, 4.28, 13.83], [0.77, 1.62, 13.92], [3.3, 2.34, 15.09], [4.07, 5.07, 15.11], [2.43, 4.05, 15.66], [0.0, 1.38, 15.66], [0.8, 3.04, 16.22], [1.56, 0.42, 16.24], [4.1, 1.15, 17.41], [3.2, 3.83, 17.5], [0.87, 4.55, 18.68], [1.64, 1.94, 18.69], [0.0, 0.92, 19.25], [2.43, 3.59, 19.25], [3.23, 5.25, 19.81], [4.0, 2.63, 19.82], [1.66, 3.36, 21.0], [0.77, 0.7, 21.09], [3.3, 1.42, 22.26], [4.07, 4.15, 22.28], [2.44, 3.13, 22.8], [0.0, 0.45, 22.84], [0.79, 2.13, 23.36], [1.56, 4.83, 23.38], [4.16, 0.18, 24.58], [3.11, 3.15, 24.73], [0.7, 3.57, 26.0], [1.59, 0.93, 25.51], [0.13, 5.24, 26.84], [2.29, 2.5, 26.31], [2.89, 4.13, 27.35], [3.87, 1.49, 26.66], [1.42, 1.61, 27.77], [4.08, 2.23, 44.56], [0.03, 4.9, 44.56], [0.68, 3.19, 44.16], [3.43, 0.51, 44.16], [2.3, 4.3, 43.71], [1.81, 1.63, 43.71], [3.24, 2.83, 42.95], [0.87, 0.16, 42.95], [0.07, 3.54, 42.47], [4.04, 0.87, 42.47], [1.6, 0.05, 41.24], [2.51, 2.72, 41.24], [3.28, 0.8, 40.83], [0.83, 3.48, 40.83], [4.76, 1.99, 40.17], [4.22, 4.66, 40.17], [0.84, 0.5, 39.5], [3.27, 3.17, 39.5], [2.53, 1.27, 39.13], [1.58, 3.94, 39.13], [4.02, 3.08, 37.81], [0.1, 0.41, 37.81], [0.84, 3.85, 37.44], [3.27, 1.17, 37.44], [2.33, 5.03, 36.77], [1.78, 2.36, 36.77], [3.27, 3.54, 36.1], [0.84, 0.87, 36.1], [0.1, 4.31, 35.73], [4.02, 1.63, 35.73], [1.58, 0.78, 34.41], [2.53, 3.45, 34.41], [3.27, 1.54, 34.05], [0.84, 4.22, 34.05], [4.75, 2.72, 33.38], [4.22, 0.06, 33.4], [0.83, 1.22, 32.72], [3.28, 3.92, 32.7], [2.51, 1.99, 32.31], [1.59, 4.68, 32.34], [4.02, 3.91, 31.05], [0.07, 1.11, 31.06], [0.84, 4.59, 30.64], [3.22, 1.84, 30.62], [2.26, 0.38, 29.91], [1.75, 3.11, 29.93], [3.32, 4.15, 29.31], [0.71, 1.62, 29.4], [4.84, 5.13, 28.83], [4.02, 2.44, 29.09]], "largest_force_eV_per_A": 0.056}, "notes_on_the_results": {"warnings": ["ZnPdF₆'s bare levels, and so the dipole, are those of its partly filled plane, and may be far from a real surface's. So may the line-up, where the crystals hardly bond.", "Alone, the slab of Al₂O₃ carries a field, by which its bare levels were moved 0.12 eV."]}, "run_times": ["structure search with the learned potential PET-MAD and D3 (98 atoms): 431 s on 16 vCPUs (AMD EPYC).", "r²SCAN+rVV10 potentials and edges of a bulk crystal in our DFT code, 2 runs (8 to 10 atoms): 8 s each on 16 vCPUs (AMD EPYC).", "HSE06 band edges of a bulk crystal in our DFT code, 2 runs (8 to 10 atoms): 15 to 20 s each on 16 vCPUs (AMD EPYC, Intel Xeon).", "r²SCAN+rVV10 relaxation of a slab in our DFT code, 3 runs (48 to 98 atoms): 31 to 322 s each on 16 vCPUs (AMD EPYC, Intel Xeon).", "r²SCAN+rVV10 single point of a slab in our DFT code, 3 runs (48 to 98 atoms): 14 to 110 s each on 16 vCPUs (AMD EPYC, Intel Xeon)."]}